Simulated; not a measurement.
{"formula": "SrAg3Ge", "space_group": "P4/nmm", "property": "Bader charges", "method": {"name": "r²SCAN, with Bader's analysis of the density", "program": "our DFT code", "known_error": "In our tests on over 100 crystals, our DFT code's and VASP's mean charges of an element differed by 0.01 e in the median, and by about 0.3 e at most, in perchlorates, where our DFT code's match a calculation with all the electrons."}, "notes": ["Sites are numbered by element in the order of the structure's list, and are given only where an element's atoms differ by 0.05 e or more.", "A Bader charge is not an oxidation state: in a salt it's usually smaller, and in an alloy it also counts how the atoms share the space.", "Our own script averages the atoms' charges, and gives any maximum of the density on a bond between two like atoms of a non-metal or metalloid to those atoms.", "Electrons between the atoms, as in an electride, count as an atom's unless the density has a maximum there."], "structure": {"origin_choice": 2, "cell": {"a": 6.155, "c": 5.88}, "sites": [["Sr", "2a", 0.75, 0.25, 0], ["Ag", "2c", 0.25, 0.25, 0.1958], ["Ag", "4e", 0, 0, 0.5], ["Ge", "2c", 0.25, 0.25, 0.7533]], "relaxed_in": "r²SCAN", "starting_structure": "a guess, made by putting other elements into another crystal's structure, and relaxing or resizing it with learned potentials"}, "values": {"mean_charges_e": {"Sr": 1.42, "Ag": -0.31, "Ge": -0.48}, "charges_of_unlike_sites_e": {"Ag1": -0.45, "Ag2": -0.24}, "mean_basin_volumes_Å3": {"Sr": 19.8, "Ag": 22.8, "Ge": 23.2}}, "ground_state": {"method": "r²SCAN", "program": "our DFT code", "energy_above_hull_meV_per_atom": 52, "magnetic_order": "none"}, "run_times": {"this_property": ["Our DFT code, r²SCAN single point with Bader charges (10 atoms, 384 k-points): 30 s on 4 vCPUs (AMD EPYC)."]}}